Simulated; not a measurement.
{"formula": "Mn4Pt15Al", "space_group": "P4/mmm", "property": "magnetic ground state among collinear orders", "method": {"name": "r²SCAN", "program": "dft", "known_error": "On metals of V to Ni other than oxides and halides in our tests, it told rightly whether a magnet has a net moment or is an antiferromagnet in 82 of 96, made strong magnets' net moments 14% too large on average, and gave moments to 13 of 22 that have no magnetic order. Its competing phases and elements may have used any of our builds. Put on one zero, their energies agreed within 0.13 meV per atom in nine of ten, but about one magnetic run in fifty ended in another state."}, "notes": ["The moments are spins alone, and a site's is that within a sphere whose radius is about 0.4 of its atom's shortest bond.", "A label such as Mn1 counts that element's sites, in the structure's order.", "The values with spin–orbit coupling rest on a further run, with no atom moved and the spins started along c. All the others leave it out.", "The polarisation is averaged over about 0.1 eV.", "Moments that are too large can reverse the polarisation's sign, as they do in iron.", "In our tests r²SCAN made most magnetic metals' net moments too large, a few by over half. A weak moment can be several times too large, and even a large one may not be real."], "caution": "Some of these results are doubtful; see the notes after them.", "structure": {"cell": {"a": 3.908, "c": 19.505}, "sites": [["Mn", "2g", 0, 0, 0.1994], ["Mn", "2g", 0, 0, 0.3998], ["Pt", "1c", 0.5, 0.5, 0], ["Pt", "2e", 0, 0.5, 0.5], ["Pt", "2h", 0.5, 0.5, 0.1989], ["Pt", "2h", 0.5, 0.5, 0.3999], ["Pt", "4i", 0, 0.5, 0.0985], ["Pt", "4i", 0, 0.5, 0.2996], ["Al", "1a", 0, 0, 0]], "relaxed_in": "r²SCAN", "starting_structure": "a guess, made by putting other elements into another crystal's structure, and relaxing or resizing it with learned potentials"}, "values": {"magnetic_order": "ferromagnetic", "kind_of_order_is_decided_in_this_method": true, "net_moment_μB_per_formula_unit": 18.26, "magnetisation_T": 0.71, "site_moments_μB": {"Mn1": 4.07, "Mn2": 4.06, "Pt2": 0.21, "Pt3": 0.16, "Pt4": 0.21, "Pt5": 0.09, "Pt6": 0.2}, "spin_polarisation_at_fermi_level_percent": 20, "with_spin_orbit": {"sizes_of_spin_moments_μB": {"Mn": 4.05, "Pt": {"from": 0.03, "to": 0.2}}, "net_spin_moment_μB_per_formula_unit": 18.08}, "without_it_on_the_same_k_points": {"sizes_of_spin_moments_μB": {"Mn": 4.06, "Pt": {"from": 0.04, "to": 0.21}}, "net_spin_moment_μB_per_formula_unit": 18.22}, "list_of_orders": [{"order": "parallel spins", "energy_meV_per_magnetic_atom": 0}, {"order": "spins opposed in none of the Mn1–Mn1 pairs at 3.91 Å, none of the Mn2–Mn2 pairs at 3.91 Å, none of the Mn1–Mn2 pairs at 3.91 Å and all of the Mn1–Mn1 pairs at 7.80 Å", "energy_meV_per_magnetic_atom": 7.7}, {"order": "spins opposed in none of the Mn1–Mn1 pairs at 3.91 Å, 1/5 of the Mn2–Mn2 pairs at 3.91 Å, none of the Mn1–Mn2 pairs at 3.91 Å and none of the Mn1–Mn1 pairs at 7.80 Å", "energy_meV_per_magnetic_atom": 11.3}, {"order": "spins opposed in all of the Mn1–Mn1 pairs at 3.91 Å, 4/5 of the Mn2–Mn2 pairs at 3.91 Å, none of the Mn1–Mn2 pairs at 3.91 Å and none of the Mn1–Mn1 pairs at 7.80 Å", "energy_meV_per_magnetic_atom": 38}]}, "ground_state": {"method": "r²SCAN", "program": "dft", "energy_above_hull_meV_per_atom": 5}, "notes_on_the_results": {"notes": ["By their coarse meshes of k-points, the list's energies can be several meV off.", "This is the lowest state found from 25 collinear starts. The list's distances and energies, per Mn, are from rougher runs with fewer k-points, on the structure relaxed from parallel spins. With the two compared states relaxed and with the full k-points, the best other state lies 8.4 meV per Mn higher. The list leaves out further states, from +14.3 up."]}}